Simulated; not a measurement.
{"title": "Ordered monolayers of R–SiMe₂(NMe₂) (R = 11-aminoundecyl) on β-Si₃N₄(0001) with 6.0 OH and 6.0 NH per nm²", "method": "Plane-wave PAW DFT in VASP 6.6.1, at 0 K with no vibrations. rev-vdW-DF2 relaxed the structures, and r²SCAN+rVV10, optB88-vdW and BEEF-vdW are single points on those. The three vdW-DFs use VASP's recommended PAW datasets at 500 eV, and r²SCAN+rVV10 harder ones at 600 eV. The single points have real-space projectors, a dipole correction and on a metal a finer mesh of k-points than the relaxations. Smearing is Gaussian, of 0.15 eV on a metal and otherwise 0.03, and energies are extrapolated to none. At each density, rigid molecules with extended chains were packed from random starts, the learned potential PET-MAD-S with D3 relaxed and varied the best of those, and DFT relaxed the lowest few. The free molecule is the lowest of up to four conformers, with its chain extended.", "known_errors": "This kind of calculation missed our marks against measured monolayers, each of which was compared at its measured density, or else at the one with the lowest energy per molecule. For 33 layers the change of work function was off by 0.5 to 0.6 eV (69 to 87%, by the functional), mostly too negative, which is about as poor as guessing one value. Only 8 of those were measured from a clean face, and there rev-vdW-DF2 was off by 0.4 eV (56%). The tilts of 22 were off by 23° (109%), mostly too large. The thicknesses of 13 were off by 18%, and the densities of 18 by 19%, both mostly too small. The energies are unchecked. A second, harder search of 55 random layers found a packing over 0.1 eV lower for 3 of them, by up to 0.3 eV (16%). It moved their changes of work function, which depend strongly on the packing, by about 0.14 eV (12%) on average, and by up to 1.6 eV. Finer k-points moved 16 layers' energies by at most 0.02 eV (0.3% on average). The layer is a perfect crystal with at most three molecules in its cell, on a flat face. So small a cell can space the heads unevenly, which overstates a layer's crowding. A real layer has disordered chains, domains and pinholes, and may rebuild the face, as thiolates do on Cu, Ag and Au by binding adatoms. The search started from the stated form of the head, with acidic protons free to move, so another form may be lower. No barrier to forming the layer, or to its falling apart, was calculated. The energies leave out the entropy that a gas loses on binding, and any solvent, so they don't by themselves say which density forms. ", "face": {"name": "β-Si₃N₄(0001) with 6.0 OH and 6.0 NH per nm²", "made": "The slab was cut from the bulk crystal, with five atomic planes. Its lowest layers are held at the bulk's places, and their cut bonds are capped with H. Its top was annealed with the learned potential PET-MAD-S 1.6, and r²SCAN+rVV10 then chose among several forms. It keeps the lattice constants of r²SCAN+rVV10, and was relaxed again in each layer's own cell.", "caveat": "The crystal's own narrow channels run straight through the slab, to its held back. Its lowest empty level lies at its back.", "known_error": "The values are for the face as it was prepared, unless a doubt says otherwise."}, "molecule": {"formula": "C₁₅H₃₆N₂Si", "smiles": "CN(C)[Si](C)(C)CCCCCCCCCCCN", "R": "11-aminoundecyl"}, "equation": "O–H* + R–SiMe₂(NMe₂) → O–SiMe₂R* + HNMe₂", "notation": "* marks what is on the face, and a negative energy is downhill from the clean face and the gas. A tilt is from the face's normal, and the thickness runs from the clean face's highest atom to each molecule's highest, both other than H, and is averaged over the cell's molecules. The change of work function is that of the vacuum level over the face, against that under the slab. It leaves out band bending.", "layers": [{"molecules_per_nm²": 2.0, "area_per_molecule_Å²": 50.0, "molecules_in_the_cell": 1, "k_points": "3×3", "energy_per_area_in_rev-vdW-DF2_eV_per_nm²": -3.3, "tilt_of_each_tail_degrees": [67], "thickness_Å": 7.8, "gauche_bonds_within_the_cell's_tails": 0, "each_molecule's_bonds_to_the_face_Å": ["Si–O 1.68"], "packings_relaxed_with_the_potential": 80, "DFT's_other_packings_above_it_eV_per_molecule": [0.01, 0.04]}], "structure_of_one_layer": {"molecules_per_nm²": 2.0, "cell_Å": [[6.579, 3.798, 0.0], [-6.579, 3.798, 0.0], [0.0, 0.0, 48.0]], "atoms_Å": ["Si 1.52 2.21 2.20 held", "H 1.97 1.46 1.00 held", "Si 3.91 4.01 2.20 held", "H 4.33 4.77 1.00 held", "Si 1.15 5.18 2.20 held", "H 0.28 5.16 1.00 held", "N 2.19 3.80 2.20 held", "N -0.20 2.39 2.20 held", "H -0.66 2.73 1.36 held", "N -1.97 6.22 2.20 held", "H -2.03 5.66 1.36 held", "N -4.41 2.78 2.20 held", "H -3.89 3.00 1.36 held", "Si -1.52 5.39 3.65 held", "Si -3.91 3.59 3.65 held", "Si -1.15 2.42 3.65 held", "N -2.19 3.80 3.65 held", "N 0.20 5.20 3.65 held", "N 1.97 1.37 3.65 held", "N 4.41 4.82 3.65 held", "Si 1.51 2.21 5.11", "Si 3.91 4.00 5.12", "Si 1.15 5.19 5.11", "N 2.19 3.80 5.14", "N -0.22 2.39 5.11", "N -1.96 6.21 5.12", "N -4.39 2.79 5.11", "Si -1.50 5.39 6.59", "Si -3.91 3.59 6.58", "Si -1.15 2.40 6.59", "N -2.19 3.79 6.69", "N 0.22 5.24 6.58", "N 1.97 1.38 6.56", "N 4.41 4.79 6.59", "Si 1.55 2.21 8.04", "Si 3.91 4.03 8.08", "Si 1.15 5.15 8.05", "N 2.20 3.80 8.19", "N -0.14 2.41 7.97", "H -0.58 2.83 8.79", "N -2.00 6.23 8.04", "H -2.54 5.60 8.65", "N -4.39 2.73 8.01", "H -3.58 2.62 8.64", "O 2.11 1.36 9.34", "H -4.66 4.19 9.21", "O 4.36 4.91 9.37", "O 0.16 5.17 9.37", "H -0.62 5.76 9.19", "Si -2.01 1.31 11.02", "C -2.10 3.16 11.28", "C -0.32 0.66 11.51", "C -3.34 0.42 12.02", "C -4.58 1.26 12.36", "C -5.54 0.54 13.32", "C -6.81 1.34 13.62", "C -7.75 0.63 14.60", "C -9.16 1.21 14.62", "C -10.12 0.47 15.55", "C -11.55 1.01 15.48", "C -12.54 0.27 16.40", "C -13.98 0.77 16.24", "C -14.98 0.07 17.16", "N -16.39 0.45 16.98", "H -1.27 3.69 10.79", "H -3.05 3.59 10.92", "H -2.04 3.39 12.35", "H -0.17 -0.39 11.21", "H -0.21 0.71 12.61", "H 0.49 1.26 11.06", "H -3.64 -0.51 11.49", "H -2.85 0.09 12.96", "H -5.13 1.51 11.44", "H -4.28 2.22 12.82", "H -5.81 -0.44 12.89", "H -5.01 0.32 14.27", "H -6.54 2.34 14.02", "H -7.34 1.52 12.67", "H -7.81 -0.45 14.34", "H -7.32 0.66 15.62", "H -9.58 1.19 13.59", "H -9.12 2.28 14.90", "H -9.75 0.54 16.60", "H -10.12 -0.60 15.29", "H -11.56 2.08 15.74", "H -11.91 0.94 14.43", "H -12.50 -0.81 16.19", "H -12.22 0.40 17.45", "H -14.02 1.86 16.42", "H -14.30 0.62 15.18", "H -14.91 -1.03 17.01", "H -14.71 0.25 18.21", "H -16.67 0.33 16.00", "H -16.51 1.45 17.19"]}, "run_times": ["rev-vdW-DF2 relaxation of a molecule in VASP, with the learned potential PET-MAD-S choosing the steps, 4 runs (54 atoms): 467 to 802 s each on 32 vCPUs (AMD EPYC).", "single points of a molecule in VASP, in rev-vdW-DF2, optB88-vdW, BEEF-vdW (54 atoms): 799 s on 32 vCPUs (AMD EPYC).", "single points of a molecule in VASP, in r²SCAN+rVV10 (54 atoms): 510 s on 32 vCPUs (AMD EPYC).", "rev-vdW-DF2 relaxation of a molecule in VASP, with the learned potential PET-MAD-S choosing the steps (10 atoms): 458 s on 8 vCPUs (AMD EPYC).", "single points of a molecule in VASP, in rev-vdW-DF2, optB88-vdW, BEEF-vdW (10 atoms): 708 s on 8 vCPUs (AMD EPYC).", "single points of a molecule in VASP, in r²SCAN+rVV10 (10 atoms): 599 s on 8 vCPUs (AMD EPYC).", "search over packings with the learned potential PET-MAD-S and D3 (94 atoms): 431 s on 16 vCPUs (AMD EPYC).", "rev-vdW-DF2 relaxation in VASP, with the learned potential PET-MAD-S choosing the steps, 3 runs (94 atoms): 304 to 576 s each on 32 vCPUs (AMD EPYC).", "rev-vdW-DF2 relaxation in VASP, with the learned potential PET-MAD-S choosing the steps, 2 runs (50 atoms): 718 to 791 s each on 16 vCPUs (AMD EPYC).", "single points in VASP, in rev-vdW-DF2, optB88-vdW, BEEF-vdW (94 atoms): 2,076 s on 32 vCPUs (AMD EPYC).", "single points in VASP, in r²SCAN+rVV10, 2 runs (50 to 94 atoms): 387 to 705 s each on 32 vCPUs (AMD EPYC).", "single points in VASP, in rev-vdW-DF2, with spin (94 atoms): 592 s on 32 vCPUs (AMD EPYC).", "single points in VASP, in rev-vdW-DF2, optB88-vdW, BEEF-vdW (50 atoms): 761 s on 16 vCPUs (AMD EPYC)."]}